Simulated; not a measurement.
{"formula": "SrMg2(AsO4)2", "space_group": "P-1", "property": "phonon spectrum", "method": {"name": "harmonic phonons by finite displacements in r²SCAN", "program": "The DFT code for the forces and phonopy 4.13 for the interpolation, with our own scripts for the force constants and sums", "known_error": "In our tests of r²SCAN on insulators without moments, the highest optical frequency at Γ, without any longitudinal shift, was typically 1.3% from the measured one (91 crystals) and the entropy at 298 K 1.2% (62), with nine in ten within about 6 and 4%, but one soft polar mode was 30% too low."}, "notes": ["The force constants are from frozen waves at 8 distinct wavevectors, on a superlattice that is at least 11 Å across.", "The LO–TO splitting is from Born charges and ε∞ found by perturbation theory with r²SCAN.", "The optical frequencies at Γ are without the shift of the longitudinal modes.", "The sums over the modes are given whether or not the crystal survives to each temperature, and leave out anharmonicity and thermal expansion.", "An instability between the calculated wavevectors could be missed, as could a weak one to a uniform strain.", "The Debye temperature is that of a Debye spectrum with the same mean frequency, and can lie far from the usual one, which rests on the sound waves.", "The dispersion's lines are in the reciprocal axes of the conventional cell, and run from Γ up to the wave that doubles the primitive cell. A point with * is interpolated, which is least sure for the lowest branches, and can make a real mode imaginary. At ζ = 0 the longitudinal modes have their shift for that direction.", "Wavevectors q are in the reciprocal axes of the conventional cell.", "The remaining notes are on the crystal's structure and ground state.", "The gap in r²SCAN is typically 20 to 30% too narrow, by our tests."], "values": {"has_imaginary_modes": false, "highest_frequency_cm-1": 925, "optical_frequencies_at_gamma_cm-1": [74, 97, 102, 110, 114, 119, 125, 128, 136, 138, 139, 154, 158, 159, 162, 176, 186, 190, 195, 211, 215, 219, 229, 231, 238, 256, 257, 270, 274, 290, 293, 308, 310, 317, 323, 332, 340, 359, 365, 368, 368, 376, 386, 406, 408, 424, 434, 441, 442, 450, 452, 456, 483, 484, 500, 507, 520, 531, 545, 772, 781, 785, 798, 806, 812, 817, 827, 841, 842, 846, 848, 871, 879, 883, 902], "highest_longitudinal_frequency_at_gamma_cm-1": 925, "frequencies_at_zone_boundary_cm-1": {"q = (1/2, 1/2, 1/2)": [52, 72, 79, 96, 101, 107, 113, 117, 124, 128, 129, 136, 140, 145, 151, 172, 174, 178, 181, 192, 194, 202, 204, 213, 232, 234, 236, 245, 246, 263, 265, 274, 291, 297, 308, 318, 320, 339, 341, 342, 365, 366, 375, 379, 390, 396, 409, 411, 418, 432, 435, 436, 441, 448, 455, 477, 481, 510, 514, 529, 544, 550, 767, 782, 792, 803, 809, 814, 816, 830, 837, 854, 864, 867, 876, 881, 899, 904], "q = (0, 1/2, 0)": [53, 76, 79, 84, 97, 98, 104, 107, 115, 123, 123, 128, 129, 138, 139, 148, 153, 162, 181, 187, 192, 199, 206, 206, 218, 229, 233, 244, 255, 270, 273, 294, 294, 298, 307, 311, 321, 324, 344, 348, 359, 369, 370, 372, 385, 389, 407, 408, 422, 422, 437, 445, 459, 463, 474, 479, 496, 498, 508, 530, 540, 540, 769, 785, 789, 800, 810, 814, 829, 831, 841, 842, 844, 853, 877, 895, 902, 904], "q = (1/2, 1/2, 0)": [56, 76, 86, 93, 102, 104, 110, 112, 116, 120, 131, 136, 144, 151, 158, 167, 175, 181, 187, 189, 189, 197, 198, 216, 230, 230, 234, 246, 253, 263, 264, 274, 296, 305, 315, 316, 323, 338, 339, 344, 365, 370, 382, 384, 386, 389, 405, 409, 419, 424, 437, 439, 443, 449, 450, 474, 478, 507, 515, 530, 543, 555, 766, 790, 795, 800, 804, 814, 815, 832, 836, 854, 860, 871, 880, 881, 886, 912], "q = (0, 0, 1/2)": [57, 60, 68, 71, 79, 98, 109, 114, 115, 125, 125, 132, 136, 143, 152, 154, 164, 166, 173, 179, 193, 210, 213, 216, 218, 226, 236, 247, 253, 256, 268, 274, 291, 292, 305, 312, 320, 324, 332, 339, 359, 364, 370, 373, 379, 392, 405, 410, 423, 436, 440, 442, 455, 456, 462, 484, 503, 504, 521, 525, 533, 549, 773, 784, 794, 802, 808, 816, 825, 825, 840, 841, 846, 858, 879, 882, 905, 910], "q = (0, 1/2, 1/2)": [62, 62, 69, 74, 86, 92, 111, 113, 113, 122, 128, 129, 134, 141, 142, 153, 156, 166, 169, 186, 197, 202, 209, 213, 213, 224, 233, 248, 250, 270, 275, 294, 298, 302, 309, 309, 319, 324, 342, 346, 357, 359, 365, 372, 384, 390, 404, 409, 421, 426, 429, 435, 461, 465, 479, 484, 487, 507, 512, 534, 540, 541, 768, 783, 790, 802, 813, 815, 829, 836, 838, 842, 846, 850, 874, 881, 894, 924], "q = (1/2, 0, 0)": [68, 82, 85, 88, 107, 116, 120, 122, 123, 129, 141, 141, 148, 152, 159, 163, 163, 174, 184, 189, 196, 206, 207, 217, 219, 225, 242, 248, 255, 260, 268, 273, 285, 295, 302, 308, 316, 326, 337, 351, 354, 354, 368, 383, 395, 400, 408, 415, 422, 427, 429, 443, 448, 454, 461, 475, 483, 488, 516, 539, 547, 558, 775, 778, 792, 800, 803, 815, 816, 834, 847, 848, 875, 878, 878, 880, 888, 892], "q = (1/2, 0, 1/2)": [76, 84, 89, 97, 100, 104, 110, 114, 126, 131, 141, 141, 151, 151, 159, 160, 165, 177, 183, 194, 197, 199, 204, 219, 222, 228, 239, 251, 255, 258, 266, 272, 284, 300, 306, 315, 320, 325, 337, 340, 352, 354, 367, 382, 395, 400, 403, 415, 421, 426, 435, 442, 445, 456, 463, 471, 485, 488, 518, 539, 541, 567, 777, 777, 786, 804, 805, 812, 818, 836, 845, 851, 866, 870, 876, 879, 896, 899]}, "dispersion_cm-1": {"(ζ, 0, 0)": {"ζ = 0": [0, 0, 0, 74, 102, 105, 110, 116, 119, 125, 131, 136, 139, 140, 154, 158, 159, 163, 176, 186, 190, 196, 213, 216, 219, 231, 237, 238, 257, 261, 270, 275, 290, 300, 308, 310, 323, 329, 340, 342, 364, 365, 368, 368, 376, 387, 408, 408, 424, 434, 441, 447, 450, 452, 457, 484, 489, 500, 520, 531, 536, 567, 772, 783, 794, 806, 807, 817, 818, 827, 842, 846, 848, 867, 879, 883, 899, 902], "ζ = 1/4*": [46, 51, 88, 90, 103, 105, 111, 120, 128, 131, 135, 137, 143, 147, 156, 163, 165, 168, 175, 183, 186, 200, 205, 212, 221, 231, 238, 244, 258, 262, 267, 273, 291, 296, 300, 308, 319, 332, 337, 347, 355, 366, 373, 383, 386, 391, 409, 409, 415, 424, 439, 446, 448, 458, 460, 475, 488, 501, 513, 535, 540, 564, 773, 781, 793, 803, 806, 814, 818, 837, 839, 847, 860, 871, 878, 882, 895, 898], "ζ = 1/2": [68, 82, 85, 88, 107, 116, 120, 122, 123, 129, 141, 141, 148, 152, 159, 163, 163, 174, 184, 189, 196, 206, 207, 217, 219, 225, 242, 248, 255, 260, 268, 273, 285, 295, 302, 308, 316, 326, 337, 351, 354, 354, 368, 383, 395, 400, 408, 415, 422, 427, 429, 443, 448, 454, 461, 475, 483, 488, 516, 539, 547, 558, 775, 778, 792, 800, 803, 815, 816, 834, 847, 848, 875, 878, 878, 880, 888, 892]}, "(0, ζ, 0)": {"ζ = 0": [0, 0, 0, 74, 98, 102, 110, 119, 119, 125, 128, 136, 139, 141, 154, 158, 159, 166, 176, 186, 191, 198, 211, 215, 219, 230, 231, 238, 257, 261, 270, 276, 290, 304, 309, 310, 322, 323, 340, 340, 365, 367, 368, 373, 376, 387, 408, 411, 432, 434, 441, 443, 452, 456, 471, 484, 486, 500, 520, 528, 531, 546, 772, 784, 793, 806, 809, 817, 821, 827, 841, 842, 846, 855, 873, 879, 902, 919], "ζ = 1/4*": [32, 44, 65, 76, 96, 104, 109, 113, 117, 121, 124, 126, 134, 143, 147, 153, 160, 164, 184, 186, 191, 195, 207, 213, 216, 229, 233, 239, 256, 266, 276, 283, 298, 299, 303, 315, 317, 328, 341, 344, 360, 366, 369, 374, 380, 388, 405, 411, 425, 433, 436, 448, 454, 461, 472, 482, 488, 505, 510, 529, 535, 544, 771, 784, 792, 802, 810, 815, 827, 829, 841, 842, 845, 854, 875, 886, 900, 915], "ζ = 1/2": [53, 76, 79, 84, 97, 98, 104, 107, 115, 123, 123, 128, 129, 138, 139, 148, 153, 162, 181, 187, 192, 199, 206, 206, 218, 229, 233, 244, 255, 270, 273, 294, 294, 298, 307, 311, 321, 324, 344, 348, 359, 369, 370, 372, 385, 389, 407, 408, 422, 422, 437, 445, 459, 463, 474, 479, 496, 498, 508, 530, 540, 540, 769, 785, 789, 800, 810, 814, 829, 831, 841, 842, 844, 853, 877, 895, 902, 904]}, "(0, 0, ζ)": {"ζ = 0": [0, 0, 0, 74, 99, 102, 110, 114, 119, 125, 128, 136, 139, 141, 154, 159, 159, 173, 176, 186, 195, 206, 212, 216, 219, 231, 231, 238, 257, 257, 270, 274, 290, 294, 309, 310, 318, 323, 332, 340, 363, 365, 368, 368, 376, 391, 407, 408, 426, 434, 441, 448, 452, 452, 462, 484, 500, 506, 520, 529, 531, 548, 772, 785, 794, 804, 806, 817, 820, 827, 841, 842, 846, 859, 879, 882, 902, 912], "ζ = 1/4*": [32, 34, 55, 77, 89, 92, 111, 113, 120, 123, 129, 133, 139, 145, 152, 156, 161, 172, 174, 180, 195, 207, 213, 216, 218, 227, 235, 244, 255, 257, 269, 274, 291, 293, 307, 311, 319, 324, 332, 340, 362, 363, 369, 370, 377, 391, 406, 409, 424, 436, 441, 445, 451, 456, 462, 484, 501, 505, 520, 527, 532, 548, 773, 785, 794, 803, 807, 816, 822, 827, 840, 841, 846, 858, 879, 882, 903, 911], "ζ = 1/2": [57, 60, 68, 71, 79, 98, 109, 114, 115, 125, 125, 132, 136, 143, 152, 154, 164, 166, 173, 179, 193, 210, 213, 216, 218, 226, 236, 247, 253, 256, 268, 274, 291, 292, 305, 312, 320, 324, 332, 339, 359, 364, 370, 373, 379, 392, 405, 410, 423, 436, 440, 442, 455, 456, 462, 484, 503, 504, 521, 525, 533, 549, 773, 784, 794, 802, 808, 816, 825, 825, 840, 841, 846, 858, 879, 882, 905, 910]}}, "density_of_states": {"bin_width_cm-1": 50, "percent_of_modes": [1, 6, 12, 10, 8, 7, 8, 8, 9, 6, 5, 1, 0, 0, 0, 4, 9, 6, 1]}, "mean_frequency_cm-1": 398, "mean_frequency_by_element_cm-1": {"Sr": 125, "Mg": 325, "As": 333, "O": 466}, "debye_temperature_of_the_mean_frequency_K": 763, "widest_gap_cm-1": 199, "branch_groups": [{"branches": 62, "range_cm-1": [0, 567], "kinetic_energy_percent": {"O": 55, "Mg": 19, "As": 16}}, {"branches": 16, "range_cm-1": [766, 925], "kinetic_energy_percent": {"O": 85, "As": 14}}], "zero_point_energy_meV_per_atom": 74.0, "vibrational_free_energy_meV_per_atom": {"50 K": 74, "100 K": 72, "200 K": 64, "298 K": 48, "600 K": -35, "1000 K": -200}, "vibrational_entropy_J_per_K_mol_atoms": {"50 K": 1.2, "100 K": 4.7, "200 K": 12.2, "298 K": 18.7, "600 K": 33.2, "1000 K": 45.1}, "isochoric_heat_capacity_J_per_K_mol_atoms": {"50 K": 2.8, "100 K": 7.6, "200 K": 14.4, "298 K": 18.1, "600 K": 22.6, "1000 K": 24.0}, "isochoric_specific_heat_at_298_K_J_per_g_K": 0.569, "mean_on_site_force_constant_N_per_m": {"Sr": 98, "Mg": 173, "As": 814, "O": 269}, "rms_displacement_along_one_axis_at_298_K_Å": {"Sr": 0.092, "Mg": 0.086, "As": 0.072, "O": 0.095}, "rms_displacement_along_one_axis_at_0_K_Å": {"Sr": 0.042, "Mg": 0.052, "As": 0.036, "O": 0.059}, "rms_displacement_by_axis_at_298_K_Å": {"Sr": {"a": 0.101, "b": 0.097, "c": 0.087}, "Mg": {"a": 0.077, "b": 0.096, "c": 0.09}, "As": {"a": 0.065, "b": 0.078, "c": 0.074}, "O": {"a": 0.092, "b": 0.101, "c": 0.096}}}, "structure": {"cell": {"a": 5.64, "b": 7.094, "c": 9.41, "alpha": 111.51, "beta": 100.95, "gamma": 98.58}, "sites": [["Sr", "2i", 0.2487, 0.2, 0.447], ["Mg", "2i", 0.1358, 0.8567, 0.0582], ["Mg", "2i", 0.4812, 0.3876, 0.1606], ["As", "2i", 0.103, 0.5779, 0.2579], ["As", "2i", 0.3455, 0.0238, 0.8019], ["O", "2i", 0.105, 0.9461, 0.8685], ["O", "2i", 0.1218, 0.399, 0.0833], ["O", "2i", 0.1562, 0.8178, 0.2614], ["O", "2i", 0.1706, 0.475, 0.7004], ["O", "2i", 0.2385, 0.9913, 0.6152], ["O", "2i", 0.3472, 0.5448, 0.3758], ["O", "2i", 0.4383, 0.1215, 0.1931], ["O", "2i", 0.4782, 0.7379, 0.0623]], "relaxed_in": "r²SCAN", "starting_structure": "a guess, made by putting other elements into another crystal's structure, and relaxing or resizing it with learned potentials"}, "ground_state": {"method": "r²SCAN", "program": "dft", "energy_above_hull_meV_per_atom": 0, "magnetic_order": "none"}, "notes_on_the_results": {"notes": ["The zone's boundary is listed only where a wave doubles the cell. The softest mode there has 35% of its kinetic energy on O, 30% on As, 20% on Sr and 15% on Mg. O moves furthest."]}, "run_times": {"this_property": ["r²SCAN single point, 352 runs: from 7 s (26 atoms, 48 k-points) to 61 s (52 atoms, 24 k-points) on 16 vCPUs, summing to 2.7 h.", "r²SCAN DFPT permittivity and Born charges with their ground state (26 atoms, 36 k-points, further k-points of its own for the field's response): 47 s on 16 vCPUs (Intel Xeon).", "phonopy, phonon spectrum and thermal properties from given force constants (26 atoms): 45 s on 4 vCPUs (Intel Xeon).", "phonopy, phonon density of states from given force constants (26 atoms): 16 s on 4 vCPUs (Intel Xeon).", "phonopy, phonon dispersion from given force constants (26 atoms): 2 s on 4 vCPUs (Intel Xeon).", "Together these used 44 vCPU-hours."]}}